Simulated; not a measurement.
{"series": "Adsorption of NHx on bare rutile SnO₂(110)", "what_changes": "the number of H", "about": "These values are gathered from the members' own records, and the series may have further members that aren't given here. A pair of members is compared in the methods that have both. The methods disagree on it if two put it in opposite orders, each by more than any stated margin, and it's otherwise too close to tell if one is within that margin. Signs are counted likewise. A percentage is null where the mean size is within the margin. Agreement between methods doesn't show that they're right.", "quantities": [{"quantity": "adsorption energy, in eV", "methods_and_checks": ["Plane-wave PAW DFT, with one adsorbate in a periodic slab's cell. A learned potential proposed the poses, r²SCAN+rVV10 relaxed the best, and the other functionals took its lowest structure, which they relaxed again on metals and left as it was elsewhere, so another form may be lower in them. Each value is for the lowest structure found in which the adsorbate stays whole, counted from the clean slab and the free adsorbate, and is negative for binding. A member that reacted in every start, or in effect in its lowest structure, is missing. Reactions weren't searched for and no barrier was calculated, so a member with no remark on a lower product may be only metastable too. Members can also differ in their cell, as each one's coverage shows, and unlike surfaces in their slab's thickness and in how fully they're ended."], "members": [{"member": "N", "note": "0.8 per nm²; N bonded to the surface's O at 1.31 Å; on a denser k-mesh than usual; this state may have a partly filled band, so its energy may depend more than usual on the coverage; the search also met a lower product of a reaction, at -2.12 eV in r²SCAN+rVV10; that product may have a partly filled band, so its energy may depend more than usual on the coverage; its class is unchecked against measurements; its own record has a doubt", "r²SCAN+rVV10": -1.73, "rev-vdW-DF2": -2.21, "RPBE-D3": -2.03}, {"member": "NH2", "note": "0.8 per nm²; N bonded to the surface's Sn at 2.19 Å, hydrogen-bonded; its class is unchecked against measurements", "r²SCAN+rVV10": -1.7, "rev-vdW-DF2": -1.51, "RPBE-D3": -1.31, "HSE06-D3": -1.63, "ωB97M-V": -1.69}, {"member": "NH3", "note": "0.8 per nm²; N bonded to the surface's Sn at 2.22 Å, hydrogen-bonded", "r²SCAN+rVV10": -1.98, "rev-vdW-DF2": -1.74, "RPBE-D3": -1.58, "HSE06-D3": -1.96, "ωB97M-V": -2.01}], "agreement": {"margin": 0.05, "all methods": {"on_each_member's_sign": {"agree": 3, "disagree": 0}, "on_each_pair's_order": {"agree": 1, "disagree": 1, "too_close_to_tell": 1}}, "rev-vdW-DF2 against r²SCAN+rVV10": {"on_each_member's_sign": {"agree": 3, "disagree": 0}, "on_each_pair's_order": {"agree": 1, "disagree": 1, "too_close_to_tell": 1}, "mean_difference": -0.0167, "mean_absolute_difference_as_percent_of_the_mean_size": 16.8, "mean_absolute_difference_in_changes_between_members_as_percent_of_their_mean_size": 257.1}, "RPBE-D3 against r²SCAN+rVV10": {"on_each_member's_sign": {"agree": 3, "disagree": 0}, "on_each_pair's_order": {"agree": 1, "disagree": 1, "too_close_to_tell": 1}, "mean_difference": 0.163, "mean_absolute_difference_as_percent_of_the_mean_size": 20.1, "mean_absolute_difference_in_changes_between_members_as_percent_of_their_mean_size": 250.0}, "HSE06-D3 against r²SCAN+rVV10": {"on_each_member's_sign": {"agree": 2, "disagree": 0}, "on_each_pair's_order": {"agree": 1, "disagree": 0}, "mean_difference": 0.045, "mean_absolute_difference_as_percent_of_the_mean_size": 2.4, "mean_absolute_difference_in_changes_between_members_as_percent_of_their_mean_size": 17.9}, "ωB97M-V against r²SCAN+rVV10": {"on_each_member's_sign": {"agree": 2, "disagree": 0}, "on_each_pair's_order": {"agree": 1, "disagree": 0}, "mean_difference": -0.01, "mean_absolute_difference_as_percent_of_the_mean_size": 1.1, "mean_absolute_difference_in_changes_between_members_as_percent_of_their_mean_size": 14.3}}}]}